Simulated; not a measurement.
{"property": "nucleation of a metal on a surface: a small cluster, flat against heaped", "metal": "Ir", "atoms": 3, "substrate": "Rh(111)", "series": ["Ir clusters on Rh(111), by the number of atoms", "Clusters of 3 atoms on Rh(111), by the metal", "Clusters of 3 Ir atoms, by the substrate"], "slab": "The slab was cut from the bulk crystal, and its lowest 32 atoms are held. Its cell has 64 atoms.", "method": "Plane-wave PAW DFT, with a dipole correction, a 3×3 k-mesh and 0.15 eV of Gaussian smearing, from which the energies are extrapolated to none. PBEsol (cutoff 420 eV) chose the structures. r²SCAN+rVV10 (570 eV) and RPBE (420 eV) relaxed those again wherever they give a value, with no wider search. Each of these has its own lattice constant. In the DFT code each final energy had a search for lower electronic states with collinear spins, which doesn't try every magnetic order. There is no spin–orbit, zero-point or thermal term, and no vibrations were calculated. The free atom is in each method's lowest state, which needn't be the real atom's.", "search": "The learned potentials PET-MAD-S v1.6.0 and PET-OMat-S v1.0.0 (with D3) relaxed 200 random, grown and altered starts, and any that split or came within 4.3 Å of its periodic image was dropped. PBEsol at 420 eV on a 2×2 k-mesh shifted off Γ began to relax 12 of their low structures, and went on with 8, of which 4 had the full settings. A potential also chose some of the relaxations' steps, but every structure here ends on DFT's own forces (at most 0.06 eV/Å, or 0.08 in the other relaxed methods).", "definitions": "A cluster is heaped if an atom sits on top of others, or stands over 1.2 Å above one and clearly further from the slab, so an upright one counts. Any other is called flat, and can be tilted, puckered or even three-dimensional. Either may be a saddle. One under which a bond of the slab has parted counts apart, as reacted. Reactions, alloying and defects weren't searched for. But for their difference, the energies are of the lower of flat and heaped, and a positive binding is a gain.", "known_errors": "This method missed our own marks against measurements. In r²SCAN+rVV10, dimers' binding on metals had a median error of 47% (0.09 eV; always guessing the measured median gives 34%), too strong in 6 of 14, with the right sign in 10 of 11 changes over 0.1 eV. Lone atoms' binding, nearly all on metals, had a median error of 26% (0.53 eV; always guessing the measured median gives 15%), too strong in 21 of 26, with the right sign in 48 of 62 changes over 0.1 eV. Whether the flat cluster of six is the lower gave the observed wetting in 50 of 59 pairs, and wrongly said 'wets' in 9 and 'does not wet' in 0, while guessing that metals alone are wetted gets 50. No nitride, silica or passivated face was among these. A search of twice the effort from another seed, on 25 random pairs of this sort, ended over 0.1 eV lower for 8 of 129 structures and as much higher for 1 (by at most 1.2 eV, or 11% of that one's binding against free atoms). It found 6 forms that the first hadn't, and missed 3. With a denser mesh (and a metal one layer thicker) or a wider sheet, the binding per atom of 12 clusters of four against free atoms moved by at most 0.09 eV (2%). Heaped less flat moved by at most 0.11 eV (10% of its mean size), but for one case whose new search missed the lowest heap, by 2.0 eV.", "doubts": ["Some of these results are doubtful; see the notes after them."], "energies_eV": {"heaped less flat, for the whole cluster (positive if flat is lower)": {"PBEsol": 1.3, "r²SCAN+rVV10": 1.2, "RPBE": 0.94}, "binding per atom, against lone adatoms": {"PBEsol": 0.86, "r²SCAN+rVV10": 0.73, "RPBE": 0.72}, "binding of the last atom, against a lone adatom": {"PBEsol": 1.48, "r²SCAN+rVV10": 1.31, "RPBE": 1.3}, "energy per atom over the bulk metal": {"PBEsol": 1.67, "r²SCAN+rVV10": 1.69, "RPBE": 1.37}, "binding per atom, against free atoms": {"PBEsol": 6.71, "r²SCAN+rVV10": 5.89, "RPBE": 5.16}}, "agreement_on_the_sign": {"heaped less flat, for the whole cluster (positive if flat is lower)": "all 3 methods agree", "binding per atom, against lone adatoms": "all 3 methods agree"}, "structures_in_PBEsol": {"surface_cell_ang": [[10.69, 0.0], [5.35, 9.26]], "flat": {"shape": "a line", "raised_atoms": 0, "distances_between_neighbours_ang": [2.41, 2.41], "each_atom's_nearest_in_the_slab_ang": ["Rh 2.43, Rh 2.50, Rh 2.70", "Rh 2.43, Rh 2.57, Rh 2.57", "Rh 2.43, Rh 2.50, Rh 2.70"], "heights_over_the_clean_slab's_highest_atom_but_H_ang": [2.02, 1.94, 2.02], "largest_move_of_a_slab_atom_but_H_ang": 0.11, "bader_charge_e": -0.28, "atoms'_Hirshfeld_moments_muB": [0.0, 0.0, 0.0], "moment_of_the_cell_muB": 0.0, "work_function_eV": 4.89, "binding_within_the_cluster_lifted_off_and_frozen_eV": 8.94, "binding_of_that_frozen_cluster_to_the_slab_eV": 11.19, "distance_to_its_periodic_image_ang": 5.9, "atoms_from_its_middle_ang": ["Ir -1.19 2.09 0.03", "Ir -0.02 -0.01 -0.05", "Ir 1.21 -2.08 0.03"], "nearest_slab_atoms_ang": ["Rh -0.10 3.04 -1.92", "Rh 2.58 -1.60 -1.92", "Rh 1.26 0.72 -1.98", "Rh -0.22 -1.70 -1.98", "Rh -1.58 0.66 -1.98", "Rh 1.17 -3.97 -1.91", "Rh -2.85 3.00 -1.91"]}, "heaped": {"shape": "planar", "raised_atoms": 1, "distances_between_neighbours_ang": [2.31, 2.31], "each_atom's_nearest_in_the_slab_ang": ["Rh 2.42, Rh 2.42, Rh 2.54", "Rh 2.42, Rh 2.42, Rh 2.44", "Rh 3.41"], "heights_over_the_clean_slab's_highest_atom_but_H_ang": [1.93, 1.82, 3.45], "largest_move_of_a_slab_atom_but_H_ang": 0.15, "bader_charge_e": -0.13, "atoms'_Hirshfeld_moments_muB": [0.0, 0.0, 0.0], "moment_of_the_cell_muB": 0.0, "work_function_eV": 4.81, "binding_within_the_cluster_lifted_off_and_frozen_eV": 9.37, "binding_of_that_frozen_cluster_to_the_slab_eV": 9.46, "distance_to_its_periodic_image_ang": 8.0, "atoms_from_its_middle_ang": ["Ir -1.48 0.85 -0.47", "Ir 1.44 -0.84 -0.58", "Ir 0.03 -0.01 1.05"], "nearest_slab_atoms_ang": ["Rh -2.65 -0.15 -2.34", "Rh 1.43 -2.50 -2.34", "Rh -1.20 2.37 -2.34", "Rh 2.88 0.01 -2.34", "Rh 0.00 0.00 -2.36", "Rh -3.90 2.25 -2.35"]}}, "lone_adatom": {"binding_against_the_free_atom_eV": {"PBEsol": 5.85, "r²SCAN+rVV10": 5.16, "RPBE": 4.45}, "in_PBEsol": {"each_atom's_nearest_in_the_slab_ang": ["Rh 2.41, Rh 2.41, Rh 2.41"], "heights_over_the_clean_slab's_highest_atom_but_H_ang": [1.8], "largest_move_of_a_slab_atom_but_H_ang": 0.14, "bader_charge_e": -0.11, "atoms'_Hirshfeld_moments_muB": [0.0], "moment_of_the_cell_muB": 0.0, "work_function_eV": 4.94}}, "free_atom's_unpaired_electrons": {"PBEsol": 3.0, "r²SCAN+rVV10": 3.0, "RPBE": 3.0}, "bulk_metal_cohesive_energy_eV": {"PBEsol": 8.38, "r²SCAN+rVV10": 7.58, "RPBE": 6.53}, "clean_slab_in_PBEsol": {"work_function_eV": 5.29}, "other_runs": "Those of the lone adatom, the clean slab and the other references are in this pair's record of two atoms, and each smaller cluster's in its own.", "notes_on_the_results": {"doubts": ["The clean slab is magnetic in r²SCAN+rVV10, which may be an artefact, and the energies there include whatever of that magnetism the metal quenches."]}, "run_times": ["search for a cluster's structures on the learned potential PET-MAD-S v1.6.0 (67 atoms): 196 s on 8 vCPUs (Intel Xeon).", "search for a cluster's structures on the learned potential PET-OMat-S v1.0.0 (67 atoms): 130 s on 8 vCPUs (Intel Xeon).", "PBEsol points of a first look at a cluster (first steps chosen on PET-MAD-S v1.6.0, corrected to them), in the DFT code, 7 runs (67 atoms): 127 to 284 s each on 8 vCPUs (AMD EPYC, Intel Xeon).", "PBEsol points of a first look at a cluster (first steps chosen on PET-OMat-S v1.0.0, corrected to them), in the DFT code, 5 runs (67 atoms): 145 to 184 s each on 8 vCPUs (AMD EPYC).", "PBEsol points that relax a cluster (first steps chosen on PET-MAD-S v1.6.0, corrected to them), in the DFT code (67 atoms): 85 s on 8 vCPUs (AMD EPYC).", "PBEsol points that relax a cluster, with the search for lower states (first steps chosen on PET-MAD-S v1.6.0, corrected to them), in the DFT code, 4 runs (67 atoms): 309 to 862 s each on 16 vCPUs (AMD EPYC, Intel Xeon).", "r²SCAN+rVV10 points that relax a cluster, with the search for lower states (first steps chosen on PET-MAD-S v1.6.0, corrected to them), in the DFT code, 2 runs (67 atoms): 1,124 to 1,754 s each on 16 vCPUs (AMD EPYC, Intel Xeon).", "RPBE points that relax a cluster, with the search for lower states (first steps chosen on PET-MAD-S v1.6.0, corrected to them), in the DFT code, 2 runs (67 atoms): 256 to 389 s each on 16 vCPUs (AMD EPYC).", "PBEsol single points of a cluster lifted off its slab, with the search for lower states, in the DFT code, 2 runs (3 atoms): 23 to 74 s each on 8 vCPUs (AMD EPYC)."]}